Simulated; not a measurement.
{"formula": "InGeF7", "space_group": "P2_1", "property": "elastic stiffness", "method": {"name": "r²SCAN, from the stresses under strains of about 1% with the atoms relaxed, at 0 K", "program": "dft", "known_error": "In our tests of r²SCAN on semiconductors and insulators without moments, the bulk modulus was typically 6% from the measured one (167 crystals), and the shear modulus 4%, mostly too high (57)."}, "notes": ["The constants are the independent ones, in Voigt's notation, with x along a and y in the plane of a and b.", "The first three moduli are a polycrystal's, as Hill's means of Reuss's and Voigt's bounds, and they give the sound speeds and the Debye temperature. The hydrostatic bulk modulus is a single crystal's, in the limit of zero pressure. The minimum conductivity is Cahill's estimate of what vibrations alone would carry in the same solid fully disordered, at high temperature, and isn't the crystal's.", "An elastically stable crystal can still have unstable vibrations.", "The remaining notes are on the crystal's structure and ground state.", "The gap of a halide in r²SCAN is typically 25 to 35% too narrow, by our tests."], "caution": "Some of these results are doubtful; see the notes after them.", "structure": {"cell": {"a": 5.518, "b": 5.256, "c": 7.898, "beta": 106.35}, "sites": [["In", "2a", 0.1353, 0, 0.2013], ["Ge", "2a", 0.3346, 0.0118, 0.7276], ["F", "2a", 0.0542, 0.209, 0.6897], ["F", "2a", 0.0547, 0.7069, 0.0152], ["F", "2a", 0.144, 0.727, 0.7075], ["F", "2a", 0.2837, 0.0098, 0.4925], ["F", "2a", 0.3962, 0.0305, 0.9561], ["F", "2a", 0.3806, 0.3248, 0.2533], ["F", "2a", 0.484, 0.8016, 0.273]], "relaxed_in": "r²SCAN", "starting_structure": "a guess, made by putting other elements into another crystal's structure, and relaxing or resizing it with learned potentials"}, "values": {"bulk_modulus_GPa": 52.8, "shear_modulus_GPa": 37.2, "young_modulus_GPa": 90.5, "poisson_ratio": 0.21, "elastically_stable": true, "elastic_constants_GPa": {"C11": 88.5, "C12": 38.5, "C13": 28.0, "C22": 102, "C23": 27.5, "C33": 119, "C44": 48.6, "C55": 15.7, "C66": 87.1, "C15": 4.8, "C25": 4.2, "C35": 16.5, "C46": 7.8}, "density_g_per_cm3": 4.84, "hydrostatic_bulk_modulus_GPa": 50.4, "bulk_modulus_bounds_GPa": [50.4, 55.2], "shear_modulus_bounds_GPa": [29.9, 44.6], "universal_anisotropy_index": 2.6, "bulk_over_shear_modulus": 1.42, "young_moduli_along_x_y_z_GPa": [71.1, 82.7, 93.6], "linear_compressibilities_along_x_y_z_per_TPa": [7.24, 5.69, 6.9], "longitudinal_sound_speed_km_per_s": 4.6, "transverse_sound_speed_km_per_s": 2.77, "mean_sound_speed_km_per_s": 3.07, "debye_temperature_K": 396, "minimum_lattice_thermal_conductivity_W_per_m_K": 1.1}, "ground_state": {"method": "r²SCAN", "program": "dft", "energy_above_hull_meV_per_atom": 0, "magnetic_order": "none"}, "notes_on_the_results": {"notes": ["The crystal is so anisotropic that its polycrystal's shear modulus, and what follows from that, is only a rough guide."]}, "run_times": {"this_property": ["r²SCAN relaxation in a fixed cell for the elastic constants, 9 runs (18 atoms, 90 k-points): from 13 s (2 steps) to 28 s (5 steps) on 16 vCPUs (AMD EPYC), summing to 3.3 min."]}}